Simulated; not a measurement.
{"material": "P6₃/mmc Dy(10-10) on C2/c YNbO₄(010)", "family": "metals on semiconductors and insulators", "design": {"substrate": "YNbO4", "film": "Dy", "fit": 1}, "method": "One abrupt interface between two stoichiometric slabs in vacuum, at 0 K, with the film strained to the substrate. Indices are on the axes of each space group's standard setting. Each crystal was relaxed beforehand in r²SCAN+rVV10 in VASP. The learned potential PET-MAD ranked its faces and endings, and with D3 chose the arrangement, and but for magnetic metals and some other magnets set the film's thinning and inner displacements and each slab's far face, which DFT holds as they are. r²SCAN+rVV10 in our DFT code (PAW, 480 eV, dipole correction) relaxed up to 6 Å on each side of the interface, and the same atoms of each slab alone, for up to three pairs of endings. The values are those of the pair with the highest work of separation less the cost of its two cuts, which is the potential's less what the bare slabs gain in DFT. Band edges are those of the unstrained bulk crystals in HSE06, plus any spin–orbit shift from r²SCAN in VASP, lined up by the atoms' potentials in each slab's middle, and followed to the interface along any field there.", "check_against_measurements": {"summary": "The barriers were compared with published measurements on 249 pairs, whatever face was measured and with a pair's two barriers related by its measured gap, and were 0.45 eV off for electrons and 0.53 for holes (root mean square), with the largest misses on wide gaps. Their differences between two substrates under one metal beat predicting none, though for electrons only narrowly without the gaps of over 5 eV, but those between two metals on one substrate didn't: they were 0.44 eV off against 0.38, though 70% of those measured at 0.2 eV or more had the right sign. The works were compared with those of 62 pairs, mostly from liquid drops on ceramics or glass and then raised by 28% (the median by which the solid metals' calculated surface energies exceed their liquids' measured surface tensions), and were 0.76 J/m² too high on average, most of all on nitrides, SiC and diamond, and their differences were worse than predicting none (1.04 against 0.54 J/m²). The dipole is unchecked. Where two metals' barriers were calculated to differ by 0.65 eV or more, the measured difference was typically a third of that, so a ranking of metals is the calculation's, and may not hold in real contacts. The 25 electron barriers that were calculated at 0.6 eV or less, with 1.5 eV or more for holes, were 0.5 eV too low on average. About a fifth of the library was added after this comparison: most of its magnets, ordered alloys and semimetals, every crystal of over 24 atoms, and those with Pr, Nd or a noble gas. Eleven electron barriers with those metals, seven of them Cr's, were then 0.77 eV off, or 0.43 without Cr on BN, which was 2.2 eV too low. Three more were stopped unfinished.", "properties": {"electron barrier": {"bar": "missed, with an error in a change of substrate of 0.63 eV, against a bar of 0.40 and 1.31 for predicting no change", "least_change_taken_as_resolved": "0.65 eV"}, "hole barrier": {"bar": "missed, with an error in a change of substrate of 0.80 eV, against a bar of 0.40 and 1.71 for predicting no change", "least_change_taken_as_resolved": "0.8 eV"}}, "failed": {"a barrier's change between two metals on one substrate": "an error of 0.44 eV, against a bar of 0.40 and 0.38 for predicting no change", "work of separation": "an error in a change of 1.04 J/m², against a bar of 0.45 and 0.54 for predicting no change"}}, "known_limit": "Against measurements of liquid metals on crystals with a gap, this method's works of separation did worse than predicting no change. They are those of ideal, clean faces, and can be many times the measured ones, above all on diamond, SiC and nitrides. Where our DFT code holds a lanthanide's 4f shell in the core, it uses pslibrary's PAW files with an added f projector. That projector was set by agreement with VASP, so a repeat in VASP isn't wholly independent. Our DFT code often warns that a k-mesh, which is shifted off Γ, lacks the crystal's symmetry. For 107 bulk crystals with that warning, the HSE06 gaps were within 0.1 eV of VASP's. Its effect on the slabs is untested.", "warnings": ["The 4f electrons of Dy are held in the core, as for a trivalent atom, by pslibrary's PAW files with an added f projector that was set by agreement with VASP.", "Nothing tests how far the two crystals would react in time, or whether this interface could be grown. Other faces, endings or oxygen contents can give very different values."], "substrate": {"formula": "YNbO4", "space_group": "C2/c", "lattice_lengths_A": [7.042, 10.927, 5.073], "face": "(010)", "cells_in_the_ending": 1, "outer_planes_before_relaxing": "O₂, YNb at 1.0 Å, O₂ at 2.0 Å, O₂ at 2.7 Å", "on_the_relaxed_bare_face": "each element's outermost atom lies at a depth of 0.0 Å for O, 1.0 Å for Y and 1.1 Å for Nb", "hse06_gap_eV": 5.18, "r2scan_rvv10_gap_without_spin_orbit_coupling_eV": 4.1, "spin_orbit_coupling_included": true, "bare_ionisation_energy_eV": 8.47, "bare_electron_affinity_eV": 3.29}, "film": {"formula": "Dy", "space_group": "P6_3/mmc", "lattice_lengths_A": [3.62, 3.62, 5.563], "face": "(10-10)", "cells_in_the_ending": 1, "outer_planes_before_relaxing": "Dy, Dy at 1.0 Å", "note": "The lattice lengths are the unstrained crystal's, and the bare levels the strained film's.", "bare_work_function_eV": 3.46}, "fit": "4 cells of Dy(10-10) on 3 of YNbO₄(010), with [1-210] along [100], in 80.2 Å² and 176 atoms; the film is strained by +3.1% and −3.5% in the plane and +0.1% along its normal", "values": {"electron_barrier_eV": 0.52, "hole_barrier_eV": 4.66, "work_of_separation_J_per_m2": 1.57, "shortest_distance_across_A": 2.12, "interface_dipole_eV": -0.36}, "standard_errors": {}, "definitions": {"electron_barrier_eV": "The substrate's conduction edge less the Fermi level.", "hole_barrier_eV": "The Fermi level less the substrate's valence edge.", "work_of_separation_J_per_m2": "The energy to part the interface into two relaxed slabs, with the film still strained.", "shortest_distance_across_A": "The shortest distance between an atom of the substrate and one of the film.", "interface_dipole_eV": "How far joining raises the film's levels against the substrate's, from where a common vacuum level puts them."}, "search": ["the learned potential PET-MAD, with D3's dispersion, relaxed 32 placings, and has a work of separation of 1.60 J/m² for this one", "YNbO₄ ends, before relaxing and in one cell of its face, in O₂, YNb at 1.0 Å, O₂ at 2.0 Å, O₂ at 2.7 Å", "Dy ends, before relaxing and in one cell of its face, in Dy, Dy at 1.0 Å", "the potential has no spin, and was given Y in place of Dy"], "other_endings": [], "bonding": "shortest distance across 2.12 Å (Dy–O, the film's atom first); contacts within 1.17 times their covalent radii and 0.7 Å of both atoms' shortest: Dy–O 12.5 per nm² at 2.12–2.48 Å, Dy–Nb 1.2 per nm² at 3.05 Å, Dy–Y 2.5 per nm² at 3.44–3.72 Å", "structure": {"cell_A": [[-4.672, 5.27, 0.0], [-10.547, -5.27, 0.0], [0.0, 0.0, 48.0]], "symbols": "O O Y Nb O O O O Nb Y O O O O Y Nb O O O O Nb Y O O O O Y Nb O O O O Nb Y O O O O Y Nb O O O O Nb Y O O O O Y Nb O O O O Nb Y O O O O Y Nb O O O O Nb Y O O O O Y Nb O O O O Nb Y O O O O Y Nb O O O O Nb Y O O O O Y Nb O O O O Nb Y O O O O Y Nb O O O O Nb Y O O O O Y Nb O O O O Nb Y O O O O Y Nb O O O O Nb Y O O Dy Dy Dy Dy Dy Dy Dy Dy Dy Dy Dy Dy Dy Dy Dy Dy Dy Dy Dy Dy Dy Dy Dy Dy Dy Dy Dy Dy Dy Dy Dy Dy", "substrate_atoms": 144, "positions_from_the_learned_potential_A": [[-4.92, 4.18, 7.31], [-7.35, 1.1, 7.31], [-8.68, 2.64, 8.3], [-1.27, 0.0, 8.36], [-7.16, 4.0, 9.19], [-5.11, 1.26, 9.19], [-7.7, 1.31, 10.0], [-4.97, -1.31, 10.0], [-8.88, 0.0, 10.77], [-6.14, 2.64, 11.02], [-10.08, 0.84, 11.9], [-2.6, -0.84, 11.89], [-7.48, 1.79, 12.78], [-5.2, -1.79, 12.78], [-1.27, -0.0, 13.68], [-8.68, 2.64, 13.92], [-9.84, 1.34, 14.74], [-2.84, -1.34, 14.74], [-4.98, 3.93, 15.43], [-7.3, 1.34, 15.43], [-6.14, 2.64, 16.25], [-8.88, 0.0, 16.5], [-7.33, 3.48, 17.39], [-4.95, 1.79, 17.39], [-4.75, 4.43, 18.24], [-7.54, 0.84, 18.24], [-8.68, 2.64, 19.14], [-1.27, -0.0, 19.38], [-7.1, 3.97, 20.2], [-5.18, 1.3, 20.2], [-7.72, 1.3, 20.9], [-4.97, -1.3, 20.9], [-8.88, 0.0, 21.72], [-6.14, 2.64, 21.96], [-10.07, 0.84, 22.86], [-2.61, -0.84, 22.86], [-7.49, 1.78, 23.7], [-5.21, -1.79, 23.75], [-1.27, 0.01, 24.55], [-8.67, 2.61, 24.83], [-9.92, 1.37, 25.69], [-7.43, 3.88, 25.64], [-4.92, 3.93, 26.5], [-7.4, 1.31, 26.32], [-6.17, 2.6, 27.09], [-8.83, -0.02, 27.33], [-7.37, 3.51, 28.25], [-5.29, 1.38, 28.25], [-10.4, -1.09, 7.31], [-2.28, 1.1, 7.31], [-3.6, 2.64, 8.3], [-11.41, 0.0, 8.36], [-12.64, -1.26, 9.19], [-10.59, -4.01, 9.19], [-2.63, 1.31, 10.0], [-4.57, 3.96, 10.0], [-3.8, 0.0, 10.77], [-11.61, -2.63, 11.02], [-5.01, 0.84, 11.9], [-12.74, -0.84, 11.89], [-2.41, 1.79, 12.78], [-4.8, 3.48, 12.78], [-11.41, -0.0, 13.68], [-3.6, 2.64, 13.92], [-4.76, 1.34, 14.74], [-12.99, -1.34, 14.74], [-10.45, -1.34, 15.43], [-2.23, 1.34, 15.43], [-11.61, -2.64, 16.25], [-3.8, 0.0, 16.5], [-12.81, -1.79, 17.39], [-10.42, -3.48, 17.39], [-10.22, -0.84, 18.24], [-2.46, 0.84, 18.24], [-3.6, 2.64, 19.14], [-11.41, -0.0, 19.38], [-12.57, -1.3, 20.2], [-10.65, -3.97, 20.2], [-2.64, 1.3, 20.9], [-4.56, 3.97, 20.9], [-3.8, 0.0, 21.72], [-11.61, -2.64, 21.96], [-5.0, 0.84, 22.86], [-12.76, -0.84, 22.86], [-2.4, 1.8, 23.76], [-4.8, 3.49, 23.78], [-11.42, -0.01, 24.56], [-3.59, 2.64, 24.87], [-4.83, 1.38, 25.66], [-12.94, -1.36, 25.77], [-10.35, -1.31, 26.41], [-2.3, 1.36, 26.43], [-11.62, -2.59, 27.13], [-3.78, -0.01, 27.29], [-12.42, -1.44, 28.52], [-10.51, -3.45, 28.5], [-5.32, -1.09, 7.31], [-12.43, 1.1, 7.31], [-9.08, -2.63, 8.3], [-6.34, 0.0, 8.36], [-7.56, -1.26, 9.19], [-10.19, 1.26, 9.19], [-8.11, -3.96, 10.0], [-10.05, -1.31, 10.0], [-13.95, 0.0, 10.77], [-6.54, -2.63, 11.02], [-10.49, -4.43, 11.9], [-7.67, -0.84, 11.89], [-7.88, -3.48, 12.78], [-10.27, -1.79, 12.78], [-6.34, -0.0, 13.68], [-9.08, -2.64, 13.92], [-10.24, -3.93, 14.74], [-7.92, -1.34, 14.74], [-5.38, -1.34, 15.43], [-12.37, 1.34, 15.43], [-6.54, -2.64, 16.25], [-13.95, 0.0, 16.5], [-7.74, -1.79, 17.39], [-10.02, 1.79, 17.39], [-5.15, -0.84, 18.24], [-12.61, 0.84, 18.24], [-9.08, -2.64, 19.14], [-6.34, -0.0, 19.38], [-7.5, -1.3, 20.2], [-10.25, 1.3, 20.2], [-8.12, -3.97, 20.9], [-10.04, -1.3, 20.9], [-13.95, 0.0, 21.72], [-6.54, -2.64, 21.96], [-10.47, -4.43, 22.86], [-7.68, -0.84, 22.86], [-7.89, -3.48, 23.75], [-10.28, -1.81, 23.76], [-6.35, -0.01, 24.54], [-9.09, -2.65, 24.87], [-10.34, -3.89, 25.76], [-7.82, -1.41, 25.68], [-5.31, -1.38, 26.44], [-12.5, 1.31, 26.38], [-6.54, -2.7, 27.09], [-14.0, 0.02, 27.41], [-7.64, -1.74, 28.33], [-10.38, 1.39, 28.33], [-7.03, -0.66, 40.69], [-12.59, 1.32, 39.57], [-5.86, -1.98, 37.6], [-9.08, -2.64, 36.48], [-7.06, -0.68, 34.39], [-10.38, -1.41, 33.02], [-5.77, -1.93, 31.37], [-8.95, -2.6, 29.92], [-9.36, 1.97, 40.69], [-10.25, -1.32, 39.57], [-8.2, 0.66, 37.6], [-11.42, -0.0, 36.48], [-9.39, 1.95, 34.4], [-7.87, -3.9, 33.21], [-8.22, 0.61, 31.43], [-11.36, 0.06, 29.87], [-0.58, 0.66, 40.69], [-6.14, 2.63, 39.57], [-4.09, 4.61, 37.6], [-7.31, 3.95, 36.48], [-11.11, -4.62, 34.32], [-3.76, 0.03, 33.34], [-14.52, -0.68, 31.39], [-7.25, 3.95, 30.36], [-2.92, 3.29, 40.69], [-3.81, -0.0, 39.57], [-1.75, 1.98, 37.6], [-4.97, 1.31, 36.48], [-13.47, -1.96, 34.37], [-6.17, 2.61, 33.39], [-12.14, -3.3, 30.42], [-4.94, 1.31, 30.38]], "relaxed_positions_A": [[-4.92, 4.18, 7.31], [-7.35, 1.1, 7.31], [-8.68, 2.64, 8.3], [-1.27, 0.0, 8.36], [-7.16, 4.0, 9.19], [-5.11, 1.26, 9.19], [-7.7, 1.31, 10.0], [-4.97, -1.31, 10.0], [-8.88, 0.0, 10.77], [-6.14, 2.64, 11.02], [-10.08, 0.84, 11.9], [-2.6, -0.84, 11.89], [-7.48, 1.79, 12.78], [-5.2, -1.79, 12.78], [-1.27, 0.0, 13.68], [-8.68, 2.64, 13.92], [-9.84, 1.34, 14.74], [-2.84, -1.34, 14.74], [-4.98, 3.93, 15.43], [-7.3, 1.34, 15.43], [-6.14, 2.64, 16.25], [-8.88, 0.0, 16.5], [-7.33, 3.48, 17.39], [-4.95, 1.79, 17.39], [-4.75, 4.43, 18.24], [-7.54, 0.84, 18.24], [-8.68, 2.64, 19.14], [-1.27, 0.0, 19.38], [-7.1, 3.97, 20.2], [-5.18, 1.3, 20.2], [-7.72, 1.3, 20.9], [-4.97, -1.3, 20.9], [-8.88, 0.0, 21.72], [-6.14, 2.64, 21.96], [-10.07, 0.84, 22.86], [-2.61, -0.84, 22.86], [-7.5, 1.76, 23.61], [-5.22, -1.81, 23.68], [-1.26, -0.0, 24.55], [-8.65, 2.6, 24.8], [-9.93, 1.37, 25.7], [-7.49, 3.91, 25.53], [-4.99, 3.97, 26.29], [-7.43, 1.37, 26.19], [-6.11, 2.62, 27.11], [-8.75, 0.06, 27.31], [-7.54, 3.48, 28.09], [-5.69, 0.96, 28.11], [-10.4, -1.09, 7.31], [-2.28, 1.1, 7.31], [-3.6, 2.64, 8.3], [-11.41, 0.0, 8.36], [-12.64, -1.26, 9.19], [-10.59, -4.01, 9.19], [-2.63, 1.31, 10.0], [-4.57, 3.96, 10.0], [-3.8, 0.0, 10.77], [-11.61, -2.63, 11.02], [-5.01, 0.84, 11.9], [-12.74, -0.84, 11.89], [-2.41, 1.79, 12.78], [-4.8, 3.48, 12.78], [-11.41, 0.0, 13.68], [-3.6, 2.64, 13.92], [-4.76, 1.34, 14.74], [-12.99, -1.34, 14.74], [-10.45, -1.34, 15.43], [-2.23, 1.34, 15.43], [-11.61, -2.64, 16.25], [-3.8, 0.0, 16.5], [-12.81, -1.79, 17.39], [-10.42, -3.48, 17.39], [-10.22, -0.84, 18.24], [-2.46, 0.84, 18.24], [-3.6, 2.64, 19.14], [-11.41, 0.0, 19.38], [-12.57, -1.3, 20.2], [-10.65, -3.97, 20.2], [-2.64, 1.3, 20.9], [-4.56, 3.97, 20.9], [-3.8, 0.0, 21.72], [-11.61, -2.64, 21.96], [-5.0, 0.84, 22.86], [-12.76, -0.84, 22.86], [-2.42, 1.8, 23.65], [-4.78, 3.5, 23.66], [-11.42, -0.01, 24.69], [-3.6, 2.64, 24.8], [-4.84, 1.41, 25.61], [-12.95, -1.39, 25.73], [-10.32, -1.35, 26.6], [-2.29, 1.27, 26.22], [-11.75, -2.74, 27.15], [-3.82, 0.03, 27.21], [-12.42, -1.36, 28.55], [-10.52, -3.64, 28.54], [-5.32, -1.09, 7.31], [-12.43, 1.1, 7.31], [-9.08, -2.63, 8.3], [-6.34, 0.0, 8.36], [-7.56, -1.26, 9.19], [-10.19, 1.26, 9.19], [-8.11, -3.96, 10.0], [-10.05, -1.31, 10.0], [-13.95, 0.0, 10.77], [-6.54, -2.63, 11.02], [-10.49, -4.43, 11.9], [-7.67, -0.84, 11.89], [-7.88, -3.48, 12.78], [-10.27, -1.79, 12.78], [-6.34, 0.0, 13.68], [-9.08, -2.64, 13.92], [-10.24, -3.93, 14.74], [-7.92, -1.34, 14.74], [-5.38, -1.34, 15.43], [-12.37, 1.34, 15.43], [-6.54, -2.64, 16.25], [-13.95, 0.0, 16.5], [-7.74, -1.79, 17.39], [-10.02, 1.79, 17.39], [-5.15, -0.84, 18.24], [-12.61, 0.84, 18.24], [-9.08, -2.64, 19.14], [-6.34, 0.0, 19.38], [-7.5, -1.3, 20.2], [-10.25, 1.3, 20.2], [-8.12, -3.97, 20.9], [-10.04, -1.3, 20.9], [-13.95, 0.0, 21.72], [-6.54, -2.64, 21.96], [-10.47, -4.43, 22.86], [-7.68, -0.84, 22.86], [-7.91, -3.49, 23.84], [-10.29, -1.79, 23.83], [-6.35, -0.0, 24.56], [-9.11, -2.64, 24.98], [-10.3, -3.93, 25.77], [-7.82, -1.39, 25.74], [-5.29, -1.35, 26.29], [-12.47, 1.31, 26.6], [-6.46, -2.61, 27.1], [-14.05, -0.11, 27.37], [-7.44, -1.6, 28.51], [-10.17, 1.61, 28.52], [-7.1, -0.71, 40.04], [-12.66, 1.26, 38.91], [-5.93, -2.03, 36.95], [-9.15, -2.69, 35.83], [-7.14, -0.72, 33.71], [-10.33, -1.35, 32.68], [-5.8, -1.98, 30.31], [-9.02, -2.56, 29.72], [-9.43, 1.92, 40.04], [-10.32, -1.37, 38.91], [-8.27, 0.61, 36.95], [-11.49, -0.06, 35.83], [-9.42, 1.9, 33.73], [-7.89, -3.92, 32.7], [-8.19, 0.65, 30.94], [-11.31, 0.09, 29.69], [-0.66, 0.6, 40.04], [-6.22, 2.58, 38.91], [-4.16, 4.56, 36.95], [-7.38, 3.9, 35.83], [-11.23, -4.63, 33.59], [-3.99, -0.12, 32.81], [-14.52, -0.53, 30.76], [-7.13, 3.99, 30.12], [-2.99, 3.24, 40.04], [-3.88, -0.06, 38.91], [-1.83, 1.92, 36.95], [-5.05, 1.26, 35.83], [-13.54, -2.02, 33.63], [-6.21, 2.58, 32.94], [-12.25, -3.16, 30.13], [-4.97, 1.46, 30.04]], "largest_force_eV_per_A": 0.068}, "run_times": ["structure search with the learned potential PET-MAD and D3 (176 atoms): 361 s on 16 vCPUs (AMD EPYC).", "r²SCAN+rVV10 potentials and edges of a bulk crystal in our DFT code (12 atoms): 5 s on 16 vCPUs (AMD EPYC).", "HSE06 band edges of a bulk crystal in our DFT code (12 atoms): 24 s on 16 vCPUs (Intel Xeon).", "r²SCAN+rVV10 relaxation of a slab in our DFT code, 3 runs (32 to 176 atoms): 39 to 2,977 s each on 16 vCPUs (AMD EPYC).", "r²SCAN+rVV10 single point of a slab in our DFT code (176 atoms): 368 s on 60 vCPUs (AMD EPYC).", "r²SCAN+rVV10 single point of a slab in our DFT code, 2 runs (32 to 144 atoms): 36 to 230 s each on 16 vCPUs (AMD EPYC)."]}